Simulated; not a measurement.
{"formula": "RaCuS3", "space_group": "P2_1", "property": "orbital make-up of the electronic states", "method": {"name": "r²SCAN+rVV10, with Löwdin's projections of the states", "program": "our DFT code", "known_error": "In our tests on 61 crystals, our DFT code and VASP agreed within 0.05 eV on a centre and 1 point on a share nine times in ten, but another choice of orbitals often changes a share by 10 to 60% of itself, and typically moves a centre by 0.1 eV, or by 0.3 for an early metal's d and 0.7 for a metal's p."}, "notes": ["Our DFT code projects the states on free atoms' orbitals, made orthogonal by Löwdin's method, and our own script averages over energy, so counts and shares are approximate.", "A shell's centre is the mean energy of the middle 80% of its filled states, over all its element's atoms, and its marks are the means around their 10% and 90% points. Its count includes its share of the bonds, so a formally empty shell has one too.", "Energies are from the Fermi level, and states are counted down to −12 eV, or −17 for S 3p. A shell may have gaps between its marks, so its centre is a mean and needn't be a level. Weight in a distant band can pull a mark far out, and the centre too.", "Densities of states are of both spins, and are converged to about 5%, except beside narrow peaks and in dips. Those at the Fermi level are averaged over about 0.1 eV, so beside a steep edge they take in its tail.", "The rest of the states lies in shells that aren't named, such as most elements' outer s, or in no orbital, as between the atoms. Most metals' empty p shells aren't projected on, so their neighbours' counts and shares take in part of that weight.", "The empty d shell of Ra is projected on for the shares, and not for the counts.", "The d shell of Ra is wide enough to take in part of the neighbours' states, so its weight at the Fermi level can be too high.", "The values leave out spin–orbit coupling.", "The remaining notes are on the crystal's structure and ground state.", "Nearly all the compounds of Ra from which the hull is built are copies of like elements' compounds, so a missing competing phase is likelier than usual."], "caution": "The crystal's structure or ground state is in some doubt; see the notes after the results.", "values": {"filled_shells": {"Cu 3d": {"electrons_per_atom": 9.6, "centre_eV": -2.63, "lower_mark_eV": -4.1, "upper_mark_eV": -0.9}, "S 3p": {"electrons_per_atom": 4.8, "centre_eV": -2.98, "lower_mark_eV": -6.4, "upper_mark_eV": -0.6}}, "states_at_the_fermi_level_per_eV_per_atom": 0.58, "mean_states_per_eV_per_atom_in_ranges_from_the_fermi_level": {"−1.5 to 0 eV": 0.8, "−0.3 to 0 eV": 0.59, "0 to 0.3 eV": 0.5, "0 to 1.5 eV": 0.13}, "shares_at_the_fermi_level_percent": {"S 3p": 66, "Cu 3d": 25, "Ra 6d": 4, "the rest": 5}, "states_at_the_fermi_level_per_eV_per_atom_of_its_element": {"Ra 6d": 0.11, "Cu 3d": 0.74, "S 3p": 0.65}}, "structure": {"cell": {"a": 4.977, "b": 6.489, "c": 7.987, "beta": 101.14}, "sites": [["Ra", "2a", 0.2468, 0, 0.2594], ["Cu", "2a", 0.4605, 0.0021, 0.8476], ["S", "2a", 0.1025, 0.8981, 0.6475], ["S", "2a", 0.2938, 0.5055, 0.3702], ["S", "2a", 0.3119, 0.2994, 0.944]], "relaxed_in": "r²SCAN+rVV10", "starting_structure": "a guess, made by putting other elements into another crystal's structure, with its cell estimated from like compounds, by learned potentials and a fit to DFT's volumes"}, "ground_state": {"method": "r²SCAN+rVV10", "program": "our DFT code", "energy_above_hull_meV_per_atom": 77, "magnetic_order": "none"}, "notes_on_the_results": {"notes": ["Within 1.5 eV of the Fermi level the density of states, per eV and atom and averaged over about 0.1 eV, is highest (1.08) at −0.50 eV. Within 1.5 eV of the Fermi level it is lowest (0.000) at +1.35 eV.", "The remaining notes are on the crystal's structure and ground state.", "Started from a learned potential's guess instead, DFT relaxes the crystal into another form, with space group P2_1 and 23.50 Å³ per atom, which is 3 meV per atom lower."]}, "run_times": {"this_property": ["Our DFT code, r²SCAN+rVV10 single point with density of states, 2 runs (10 atoms, 210 k-points, 1,260-point k-mesh for the density of states): 2.3 to 3.4 min each on 16 vCPUs (Intel Xeon).", "Of these, the runs added for the analysis of the shells (methods run: r²SCAN+rVV10) used 37 vCPU-minutes.", "Of these, the runs added for the analysis of the Fermi level (methods run: r²SCAN+rVV10) used 55 vCPU-minutes.", "A calculation may also rest on runs that weren't added for it."]}}